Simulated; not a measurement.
{"material": "P2₁/c SrNb₂O₆(010) on Pnma Sb₂S₃(100)", "family": "junctions of semiconductors and insulators", "design": {"substrate": "Sb2S3", "film": "SrNb2O6", "fit": 1}, "method": "One abrupt interface between two stoichiometric slabs in vacuum, at 0 K, with the film strained to the substrate. Indices are on the axes of each space group's standard setting. Each crystal was relaxed beforehand in r²SCAN+rVV10 in VASP. The learned potential PET-MAD ranked its faces and endings, and with D3 chose the arrangement, and but for magnetic metals and some other magnets set the film's thinning and inner displacements and each slab's far face, which DFT holds as they are. r²SCAN+rVV10 in our DFT code (PAW, 480 eV, dipole correction) relaxed up to 6 Å on each side of the interface, and the same atoms of each slab alone, for up to three pairs of endings. The values are those of the pair with the highest work of separation less the cost of its two cuts, which is the potential's less what the bare slabs gain in DFT. Band edges are those of the unstrained bulk crystals in HSE06, plus any spin–orbit shift from r²SCAN in VASP, lined up by the atoms' potentials in each slab's middle, and followed to the interface along any field there.", "check_against_measurements": {"summary": "The valence offsets were compared with published measurements on 103 pairs, whatever face was measured, and the conduction offsets on 40, many of them derived from measured gaps. They were 0.91 and 0.93 eV off (root mean square). Half of the valence offsets were within 0.38 eV, but 19 missed by over 1 eV, and the worst by 3.9 eV. Sorted afterwards, those with a face that is said to be made neutral by a partly filled plane, or with a warning of a field, did no better than predicting no change, and those with a gap of over 6 eV were about 1.2 eV off. The work and the dipole are unchecked. About a fifth of the library was added after this comparison: most of its magnets, ordered alloys and semimetals, every crystal of over 24 atoms, and those with Pr, Nd or a noble gas.", "properties": {"valence offset": {"bar": "missed, with a mean error in a change of 0.92 eV, against a bar of 0.35 and 1.76 for predicting no change", "least_change_taken_as_resolved": "0.95 eV"}, "conduction offset": {"bar": "missed, with a mean error in a change of 0.70 eV, against a bar of 0.35 and 1.42 for predicting no change", "least_change_taken_as_resolved": "0.95 eV"}}}, "warnings": ["Only those faces of SrNb₂O₆ that have small cells were tried, so it may have one of lower energy.", "Nothing tests how far the two crystals would react in time, or whether this interface could be grown. Other faces, endings or oxygen contents can give very different values."], "substrate": {"formula": "Sb2S3", "space_group": "Pnma", "lattice_lengths_A": [11.443, 3.839, 11.22], "face": "(100)", "cells_in_the_ending": 1, "outer_planes_before_relaxing": "S, SbS at 0.8 Å, SbS at 1.9 Å, SbS at 2.8 Å", "on_the_relaxed_bare_face": "each element's outermost atom lies at a depth of 0.0 Å for S and 0.7 Å for Sb", "hse06_gap_eV": 1.78, "r2scan_rvv10_gap_without_spin_orbit_coupling_eV": 1.47, "spin_orbit_coupling_included": true, "bare_ionisation_energy_eV": 5.79, "bare_electron_affinity_eV": 4.0}, "film": {"formula": "SrNb2O6", "space_group": "P2_1/c", "lattice_lengths_A": [7.688, 5.586, 11.003], "face": "(010)", "cells_in_the_ending": 1, "outer_planes_before_relaxing": "O₂, O₃ at 0.4 Å, SrNb₂O at 1.0 Å, SrNb₂O at 1.4 Å", "on_the_relaxed_bare_face": "each element's outermost atom lies at a depth of 0.0 Å for O, 1.0 Å for Nb and 1.2 Å for Sr", "note": "The lattice lengths are the unstrained crystal's, and the bare levels the strained film's.", "hse06_gap_eV": 4.51, "r2scan_rvv10_gap_without_spin_orbit_coupling_eV": 3.51, "spin_orbit_coupling_included": true, "bare_ionisation_energy_eV": 7.68, "bare_electron_affinity_eV": 3.17}, "fit": "1 cell of SrNb₂O₆(010) on 2 of Sb₂S₃(100), with [100] along [010], in 86.1 Å² and 206 atoms; the film is strained by +2.0% and −0.2% in the plane and −0.9% along its normal", "values": {"valence_offset_eV": -2.17, "conduction_offset_eV": 0.56, "work_of_separation_J_per_m2": 0.62, "shortest_distance_across_A": 2.31, "interface_dipole_eV": -0.27, "alignment": "straddling (type I), with the lower conduction edge in Sb₂S₃ and the higher valence edge in Sb₂S₃"}, "standard_errors": {}, "definitions": {"valence_offset_eV": "The film's valence edge less the substrate's.", "conduction_offset_eV": "The film's conduction edge less the substrate's.", "work_of_separation_J_per_m2": "The energy to part the interface into two relaxed slabs, with the film still strained.", "shortest_distance_across_A": "The shortest distance between an atom of the substrate and one of the film.", "interface_dipole_eV": "How far joining raises the film's levels against the substrate's, from where a common vacuum level puts them."}, "search": ["the learned potential PET-MAD, with D3's dispersion, relaxed 32 placings, and has a work of separation of 0.65 J/m² for this one", "Sb₂S₃ ends, before relaxing and in one cell of its face, in S, SbS at 0.8 Å, SbS at 1.9 Å, SbS at 2.8 Å", "SrNb₂O₆ ends, before relaxing and in one cell of its face, in O₂, O₃ at 0.4 Å, SrNb₂O at 1.0 Å, SrNb₂O at 1.4 Å"], "other_endings": [], "bonding": "shortest distance across 2.31 Å (O–Sb, the film's atom first); contacts within 1.17 times their covalent radii and 0.7 Å of both atoms' shortest: O–Sb 1.2 per nm² at 2.31 Å, Nb–S 2.3 per nm² at 2.79–2.80 Å, Sr–S 2.3 per nm² at 3.17–3.44 Å", "structure": {"cell_A": [[7.678, 0.0, 0.0], [0.0, 11.22, 0.0], [0.0, 0.0, 56.0]], "symbols": "S Sb S S Sb Sb S S Sb S S Sb S S Sb Sb S S Sb S S Sb S S Sb Sb S S Sb S S Sb S S Sb Sb S S Sb S S Sb S S Sb Sb S S Sb S S Sb S S Sb Sb S S Sb S S Sb S S Sb Sb S S Sb S S Sb S S Sb Sb S S Sb S O O O O O Sr Nb O Nb Nb O Nb Sr O O O O O O O O O O Sr Nb O Nb Nb O Nb Sr O O O O O O O O O O Sr Nb O Nb Nb O Nb Sr O O O O O O O O O O Sr Nb O Nb Nb O Nb Sr O O O O O O O O O O Sr Nb O Nb Nb O Nb Sr O O O O O O O O O O Sr Nb O Nb Nb O Nb Sr O O O O O O O O O O Sr Nb O Nb Nb O Nb Sr O O O O O", "substrate_atoms": 80, "positions_from_the_learned_potential_A": [[0.95, 2.08, 6.97], [2.87, 0.43, 7.66], [2.87, 4.95, 7.71], [0.96, 9.77, 8.79], [0.95, 3.83, 8.9], [2.87, 7.6, 9.65], [2.87, 1.31, 9.93], [0.95, 6.25, 10.69], [0.95, 10.8, 11.03], [2.87, 9.02, 11.7], [0.96, 3.47, 12.7], [2.88, 5.22, 13.36], [2.88, 0.68, 13.63], [0.96, 6.98, 14.48], [0.96, 1.95, 14.72], [2.88, 9.27, 15.38], [2.88, 4.24, 15.62], [0.96, 10.54, 16.47], [0.96, 6.0, 16.74], [2.88, 7.75, 17.39], [0.96, 2.14, 18.43], [2.88, 0.39, 19.08], [2.88, 4.93, 19.35], [0.96, 9.85, 20.2], [0.96, 3.66, 20.44], [2.88, 7.56, 21.1], [2.88, 1.37, 21.34], [0.96, 6.29, 22.19], [0.96, 10.83, 22.46], [2.88, 9.08, 23.12], [0.96, 3.34, 24.08], [2.92, 5.25, 24.77], [2.91, 0.58, 25.2], [0.96, 6.84, 25.83], [0.96, 2.19, 26.22], [2.87, 9.66, 26.7], [2.86, 4.05, 26.95], [0.96, 10.55, 28.11], [0.96, 5.86, 28.13], [2.81, 7.59, 28.69], [4.79, 2.08, 6.97], [6.71, 0.43, 7.66], [6.71, 4.95, 7.71], [4.79, 9.77, 8.79], [4.79, 3.83, 8.9], [6.71, 7.6, 9.65], [6.71, 1.31, 9.93], [4.79, 6.25, 10.69], [4.79, 10.8, 11.03], [6.71, 9.02, 11.7], [4.8, 3.47, 12.7], [6.72, 5.22, 13.36], [6.72, 0.68, 13.63], [4.8, 6.98, 14.48], [4.8, 1.95, 14.72], [6.72, 9.27, 15.38], [6.72, 4.24, 15.62], [4.8, 10.54, 16.47], [4.8, 6.0, 16.74], [6.72, 7.75, 17.39], [4.8, 2.14, 18.43], [6.72, 0.39, 19.08], [6.72, 4.93, 19.35], [4.8, 9.85, 20.2], [4.8, 3.66, 20.44], [6.72, 7.56, 21.1], [6.72, 1.37, 21.34], [4.8, 6.29, 22.19], [4.8, 10.83, 22.46], [6.72, 9.08, 23.12], [4.8, 3.34, 24.09], [6.7, 5.23, 24.76], [6.7, 0.58, 25.2], [4.8, 6.81, 25.89], [4.8, 2.08, 26.2], [6.73, 9.66, 26.7], [6.75, 4.06, 26.95], [4.8, 10.55, 28.1], [4.79, 6.0, 28.41], [6.78, 7.59, 28.7], [6.63, 5.18, 49.03], [3.0, 5.17, 49.03], [0.97, 3.14, 48.68], [6.42, 8.28, 48.62], [3.21, 8.27, 48.61], [0.97, 0.12, 47.81], [6.8, 3.53, 48.03], [0.97, 6.58, 47.73], [2.84, 3.52, 48.03], [2.93, 6.71, 47.82], [4.82, 3.24, 48.1], [6.7, 6.72, 47.82], [4.81, 9.94, 47.61], [2.71, 1.65, 47.23], [6.92, 1.66, 47.22], [4.81, 6.36, 47.2], [2.63, 4.47, 46.51], [7.0, 4.47, 46.51], [6.99, 10.26, 46.41], [2.63, 10.25, 46.41], [4.8, 0.71, 45.88], [6.99, 7.39, 45.86], [2.64, 7.37, 45.85], [4.81, 4.58, 45.28], [6.61, 1.02, 45.33], [4.81, 9.06, 45.26], [2.93, 1.02, 45.32], [2.92, 9.0, 44.98], [0.97, 0.98, 45.17], [6.86, 9.02, 44.96], [0.97, 5.57, 44.97], [3.27, 2.6, 44.38], [6.34, 2.59, 44.35], [0.98, 9.17, 44.34], [3.12, 10.92, 43.93], [6.51, 10.91, 43.93], [6.47, 5.3, 43.59], [3.16, 5.31, 43.59], [0.98, 3.6, 43.16], [6.35, 8.22, 43.13], [3.25, 8.23, 43.1], [0.97, 11.11, 42.55], [6.9, 3.42, 42.54], [0.97, 6.6, 42.52], [2.95, 3.4, 42.5], [2.83, 6.61, 42.23], [4.82, 3.41, 42.21], [6.56, 6.6, 42.19], [4.81, 10.12, 42.17], [2.53, 1.78, 41.62], [7.11, 1.8, 41.59], [4.8, 6.42, 41.57], [2.63, 4.7, 41.14], [6.99, 4.71, 41.14], [6.99, 10.32, 40.82], [2.62, 10.31, 40.82], [4.8, 0.8, 40.39], [7.11, 7.41, 40.37], [2.53, 7.39, 40.34], [4.81, 4.51, 39.78], [6.56, 0.99, 39.77], [4.82, 9.02, 39.75], [2.83, 1.0, 39.73], [2.95, 9.01, 39.45], [0.97, 0.99, 39.44], [6.9, 9.03, 39.42], [0.97, 5.5, 39.41], [3.25, 2.62, 38.85], [6.34, 2.6, 38.82], [0.98, 9.2, 38.8], [3.16, 10.92, 38.37], [6.47, 10.91, 38.37], [6.47, 5.3, 38.05], [3.16, 5.31, 38.05], [0.98, 3.6, 37.63], [6.35, 8.22, 37.6], [3.25, 8.23, 37.57], [0.97, 11.11, 37.02], [6.9, 3.42, 37.0], [0.97, 6.6, 36.98], [2.95, 3.4, 36.97], [2.83, 6.61, 36.69], [4.82, 3.41, 36.67], [6.56, 6.6, 36.65], [4.81, 10.12, 36.64], [2.53, 1.78, 36.09], [7.11, 1.8, 36.06], [4.8, 6.42, 36.03], [2.63, 4.7, 35.61], [6.99, 4.71, 35.6], [6.97, 10.34, 35.26], [2.64, 10.33, 35.26], [4.8, 0.84, 34.83], [7.13, 7.44, 34.83], [2.51, 7.42, 34.81], [4.81, 4.42, 34.26], [6.6, 1.0, 34.22], [4.81, 9.05, 34.14], [2.86, 1.01, 34.2], [2.91, 9.01, 33.9], [0.97, 0.98, 33.9], [6.89, 9.03, 33.87], [0.97, 5.43, 33.93], [3.18, 2.63, 33.31], [6.43, 2.61, 33.3], [0.98, 9.27, 33.25], [3.16, 10.97, 32.78], [6.48, 10.96, 32.77], [6.46, 5.46, 32.71], [3.16, 5.46, 32.71], [0.97, 3.62, 32.02], [6.4, 8.32, 32.01], [3.2, 8.32, 32.0], [0.97, 0.12, 31.48], [6.77, 3.32, 31.38], [0.96, 6.71, 31.41], [2.86, 3.33, 31.38], [2.91, 6.54, 31.28], [4.81, 3.46, 31.37], [6.69, 6.54, 31.28], [4.81, 10.02, 31.23], [2.58, 1.79, 30.53], [7.04, 1.79, 30.52], [4.8, 6.58, 30.6], [2.7, 4.86, 30.16], [6.91, 4.86, 30.17]], "relaxed_positions_A": [[0.95, 2.08, 6.97], [2.87, 0.43, 7.66], [2.87, 4.95, 7.71], [0.96, 9.77, 8.79], [0.95, 3.83, 8.9], [2.87, 7.6, 9.65], [2.87, 1.31, 9.93], [0.95, 6.25, 10.69], [0.95, 10.8, 11.03], [2.87, 9.02, 11.7], [0.96, 3.47, 12.7], [2.88, 5.22, 13.36], [2.88, 0.68, 13.63], [0.96, 6.98, 14.48], [0.96, 1.95, 14.72], [2.88, 9.27, 15.38], [2.88, 4.24, 15.62], [0.96, 10.54, 16.47], [0.96, 6.0, 16.74], [2.88, 7.75, 17.39], [0.96, 2.14, 18.43], [2.88, 0.39, 19.08], [2.88, 4.93, 19.35], [0.96, 9.85, 20.2], [0.96, 3.66, 20.44], [2.88, 7.56, 21.1], [2.88, 1.37, 21.34], [0.96, 6.29, 22.19], [0.96, 10.83, 22.46], [2.88, 9.08, 23.12], [0.96, 3.37, 24.08], [2.92, 5.26, 24.75], [2.9, 0.58, 25.21], [0.96, 6.88, 25.82], [0.96, 2.17, 26.21], [2.86, 9.58, 26.79], [2.85, 4.11, 26.94], [0.96, 10.57, 28.14], [0.96, 5.83, 28.09], [2.83, 7.64, 28.72], [4.79, 2.08, 6.97], [6.71, 0.43, 7.66], [6.71, 4.95, 7.71], [4.79, 9.77, 8.79], [4.79, 3.83, 8.9], [6.71, 7.6, 9.65], [6.71, 1.31, 9.93], [4.79, 6.25, 10.69], [4.79, 10.8, 11.03], [6.71, 9.02, 11.7], [4.8, 3.47, 12.7], [6.72, 5.22, 13.36], [6.72, 0.68, 13.63], [4.8, 6.98, 14.48], [4.8, 1.95, 14.72], [6.72, 9.27, 15.38], [6.72, 4.24, 15.62], [4.8, 10.54, 16.47], [4.8, 6.0, 16.74], [6.72, 7.75, 17.39], [4.8, 2.14, 18.43], [6.72, 0.39, 19.08], [6.72, 4.93, 19.35], [4.8, 9.85, 20.2], [4.8, 3.66, 20.44], [6.72, 7.56, 21.1], [6.72, 1.37, 21.34], [4.8, 6.29, 22.19], [4.8, 10.83, 22.46], [6.72, 9.08, 23.12], [4.8, 3.36, 24.11], [6.7, 5.25, 24.75], [6.7, 0.58, 25.21], [4.8, 6.85, 25.88], [4.8, 2.02, 26.18], [6.74, 9.57, 26.8], [6.75, 4.1, 26.95], [4.8, 10.57, 28.11], [4.8, 6.02, 28.38], [6.77, 7.65, 28.73], [6.62, 5.19, 49.05], [3.0, 5.18, 49.05], [0.97, 3.16, 48.7], [6.42, 8.29, 48.64], [3.2, 8.28, 48.63], [0.97, 0.13, 47.83], [6.8, 3.54, 48.05], [0.97, 6.59, 47.75], [2.84, 3.54, 48.05], [2.93, 6.72, 47.84], [4.81, 3.25, 48.12], [6.7, 6.73, 47.84], [4.81, 9.96, 47.63], [2.71, 1.67, 47.26], [6.91, 1.67, 47.24], [4.81, 6.37, 47.22], [2.63, 4.48, 46.53], [7.0, 4.48, 46.53], [6.98, 10.27, 46.43], [2.63, 10.26, 46.43], [4.8, 0.72, 45.9], [6.99, 7.4, 45.88], [2.63, 7.38, 45.87], [4.81, 4.59, 45.3], [6.61, 1.03, 45.36], [4.81, 9.07, 45.28], [2.92, 1.03, 45.34], [2.91, 9.02, 45.0], [0.97, 0.99, 45.19], [6.86, 9.04, 44.98], [0.97, 5.59, 44.99], [3.27, 2.62, 44.4], [6.33, 2.6, 44.38], [0.98, 9.18, 44.37], [3.11, 10.93, 43.95], [6.51, 10.92, 43.95], [6.47, 5.31, 43.61], [3.16, 5.32, 43.61], [0.98, 3.61, 43.18], [6.35, 8.23, 43.15], [3.25, 8.24, 43.13], [0.97, 11.13, 42.58], [6.89, 3.43, 42.56], [0.96, 6.61, 42.54], [2.95, 3.41, 42.53], [2.83, 6.62, 42.25], [4.81, 3.42, 42.23], [6.56, 6.61, 42.21], [4.81, 10.13, 42.2], [2.53, 1.79, 41.64], [7.11, 1.81, 41.62], [4.8, 6.43, 41.59], [2.62, 4.71, 41.16], [6.99, 4.72, 41.16], [6.99, 10.33, 40.84], [2.62, 10.32, 40.84], [4.8, 0.81, 40.41], [7.11, 7.42, 40.39], [2.53, 7.4, 40.36], [4.81, 4.52, 39.81], [6.56, 1.0, 39.79], [4.81, 9.04, 39.77], [2.83, 1.01, 39.76], [2.95, 9.02, 39.48], [0.96, 1.01, 39.46], [6.89, 9.04, 39.44], [0.97, 5.51, 39.43], [3.25, 2.63, 38.88], [6.34, 2.62, 38.85], [0.98, 9.22, 38.82], [3.15, 10.93, 38.39], [6.47, 10.92, 38.39], [6.47, 5.31, 38.08], [3.16, 5.32, 38.08], [0.98, 3.61, 37.65], [6.35, 8.23, 37.62], [3.25, 8.24, 37.59], [0.97, 11.13, 37.04], [6.89, 3.43, 37.02], [0.96, 6.61, 37.01], [2.95, 3.41, 36.99], [2.83, 6.62, 36.71], [4.81, 3.42, 36.69], [6.56, 6.61, 36.68], [4.81, 10.13, 36.66], [2.53, 1.79, 36.11], [7.11, 1.81, 36.08], [4.8, 6.43, 36.06], [2.62, 4.71, 35.63], [6.99, 4.72, 35.62], [6.97, 10.36, 35.29], [2.64, 10.35, 35.28], [4.8, 0.86, 34.85], [7.13, 7.45, 34.87], [2.5, 7.43, 34.84], [4.81, 4.45, 34.27], [6.59, 1.01, 34.25], [4.81, 9.04, 34.2], [2.85, 1.02, 34.22], [2.92, 9.02, 33.93], [0.97, 1.01, 33.91], [6.9, 9.03, 33.89], [0.97, 5.4, 33.94], [3.18, 2.64, 33.34], [6.43, 2.62, 33.33], [0.98, 9.26, 33.27], [3.15, 10.96, 32.8], [6.48, 10.96, 32.8], [6.47, 5.46, 32.73], [3.14, 5.47, 32.72], [0.97, 3.63, 32.04], [6.38, 8.31, 32.06], [3.22, 8.33, 32.04], [0.97, 0.09, 31.5], [6.77, 3.33, 31.39], [0.96, 6.75, 31.41], [2.86, 3.34, 31.4], [2.91, 6.55, 31.29], [4.81, 3.48, 31.41], [6.68, 6.54, 31.3], [4.82, 10.05, 31.24], [2.59, 1.79, 30.57], [7.02, 1.78, 30.56], [4.8, 6.59, 30.62], [2.7, 4.88, 30.18], [6.91, 4.88, 30.18]], "largest_force_eV_per_A": 0.022}, "run_times": ["structure search with the learned potential PET-MAD and D3 (206 atoms): 725 s on 16 vCPUs (AMD EPYC).", "r²SCAN+rVV10 potentials and edges of a bulk crystal in our DFT code, 2 runs (20 to 36 atoms): 6 to 17 s each on 16 vCPUs (AMD EPYC).", "HSE06 band edges of a bulk crystal in our DFT code (20 atoms): 18 s on 16 vCPUs (AMD EPYC).", "HSE06 band edges of a bulk crystal in our DFT code (36 atoms): 12 s on 60 vCPUs (AMD EPYC).", "r²SCAN+rVV10 relaxation of a slab in our DFT code, 3 runs (80 to 206 atoms): 66 to 679 s each on 16 vCPUs (AMD EPYC).", "r²SCAN+rVV10 single point of a slab in our DFT code, 3 runs (80 to 206 atoms): 50 to 315 s each on 16 vCPUs (AMD EPYC)."]}